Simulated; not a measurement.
{"material": "Pm-3m ZrRh₃(110) on F-43m BeTe(110)", "family": "metals on semiconductors and insulators", "design": {"substrate": "BeTe", "film": "ZrRh3", "fit": 1}, "method": "One abrupt interface between two stoichiometric slabs in vacuum, at 0 K, with the film strained to the substrate. Each crystal was relaxed beforehand in r²SCAN+rVV10 in VASP. The learned potential PET-MAD ranked its faces and endings, and with D3 chose the arrangement, and but for a ferromagnet set the film's thinning and inner displacements and each slab's far face, which DFT holds as they are. r²SCAN+rVV10 in our DFT code (PAW, 480 eV, dipole correction) relaxed up to 6 Å on each side of the interface, and the same atoms of each slab alone, for up to three pairs of endings. The values are those of the pair with the highest work of separation less what its two cuts cost in the potential. Band edges are those of the unstrained bulk crystals in HSE06, plus any spin–orbit shift from r²SCAN in VASP, lined up by the atoms' potentials in each slab's middle, and followed to the interface along any field there.", "check_against_measurements": {"summary": "The barriers were compared with published measurements on 249 pairs, whatever face was measured and with a pair's two barriers related by its measured gap, and were 0.45 eV off for electrons and 0.53 for holes (root mean square), with the largest misses on wide gaps. Their differences between two substrates under one metal beat predicting none, though for electrons only narrowly without the gaps of over 5 eV, but those between two metals on one substrate didn't: they were 0.44 eV off against 0.38, though 70% of those measured at 0.2 eV or more had the right sign. The works were compared with those of 62 pairs, mostly from liquid drops on ceramics or glass and then raised by 28% (the median by which the solid metals' calculated surface energies exceed their liquids' measured surface tensions), and were 0.76 J/m² too high on average, most of all on nitrides, SiC and diamond, and their differences were worse than predicting none (1.04 against 0.54 J/m²). The dipole is unchecked. Where two metals' barriers were calculated to differ by 0.65 eV or more, the measured difference was typically a third of that, so a ranking of metals is the calculation's, and may not hold in real contacts. The 25 electron barriers that were calculated at 0.6 eV or less, with 1.5 eV or more for holes, were 0.5 eV too low on average. About a fifth of the library was added after this comparison: most of its magnets, ordered alloys and semimetals, every crystal of over 24 atoms, and those with Pr, Nd or a noble gas. Eleven electron barriers with those metals, seven of them Cr's, were then 0.77 eV off, or 0.43 without Cr on BN, which was 2.2 eV too low. Three more were stopped unfinished.", "properties": {"electron barrier": {"bar": "missed, with an error in a change of substrate of 0.63 eV, against a bar of 0.40 and 1.31 for predicting no change", "least_change_taken_as_resolved": "0.65 eV"}, "hole barrier": {"bar": "missed, with an error in a change of substrate of 0.80 eV, against a bar of 0.40 and 1.71 for predicting no change", "least_change_taken_as_resolved": "0.8 eV"}}, "failed": {"a barrier's change between two metals on one substrate": "an error of 0.44 eV, against a bar of 0.40 and 0.38 for predicting no change", "work of separation": "an error in a change of 1.04 J/m², against a bar of 0.45 and 0.54 for predicting no change"}}, "known_limit": "Against measurements of liquid metals on crystals with a gap, this method's works of separation did worse than predicting no change. They are those of ideal, clean faces, and can be many times the measured ones, above all on diamond, SiC and nitrides. Where a line on other endings gives only their values, their warnings weren't printed. Such an ending may have a field, charge in its bands, next to no gap or rearranged atoms, as about half of those in a test of junctions did. Our DFT code often warns that a k-mesh, which is shifted off Γ, lacks the crystal's symmetry. For 107 bulk crystals with that warning, the HSE06 gaps were within 0.1 eV of VASP's. Its effect on the slabs is untested.", "warnings": ["Nothing tests whether the two crystals would react, or whether this interface could be grown. Other faces, endings or oxygen contents can give very different values."], "caution": "Some of these results are doubtful; see the notes after them.", "substrate": {"formula": "BeTe", "space_group": "F-43m", "lattice_lengths_A": [5.645, 5.645, 5.645], "face": "(110)", "cells_in_the_ending": 1, "outer_planes_before_relaxing": "BeTe, BeTe at 2.0 Å", "hse06_gap_eV": 2.38, "spin_orbit_coupling_included": true, "bare_ionisation_energy_eV": 5.42, "bare_electron_affinity_eV": 3.03}, "film": {"formula": "ZrRh3", "space_group": "Pm-3m", "lattice_lengths_A": [3.922, 3.922, 3.922], "face": "(110)", "cells_in_the_ending": 1, "outer_planes_before_relaxing": "Rh₂, ZrRh at 1.4 Å, Rh₂ at 2.8 Å", "bare_work_function_eV": 4.48}, "fit": "1 cell of ZrRh₃(110) on 1 of BeTe(110), with [001] along [1-10], in 22.5 Å² and 40 atoms; the film is strained by +1.8% and +1.8% in the plane and −0.9% along its normal", "values": {"electron_barrier_eV": 1.45, "hole_barrier_eV": 0.93, "work_of_separation_J_per_m2": 2.56, "shortest_distance_across_A": 2.13, "interface_dipole_eV": 0.0}, "standard_errors": {}, "definitions": {"electron_barrier_eV": "The substrate's conduction edge less the Fermi level.", "hole_barrier_eV": "The Fermi level less the substrate's valence edge.", "work_of_separation_J_per_m2": "The energy to part the interface into two relaxed slabs, with the film still strained.", "shortest_distance_across_A": "The shortest distance between an atom of the substrate and one of the film.", "interface_dipole_eV": "How far joining raises the film's levels against the substrate's, from where a common vacuum level puts them."}, "search": ["the learned potential PET-MAD, with D3's dispersion, relaxed 32 placings of 2 pairs of endings, and has a work of separation of 2.58 J/m² for this one", "BeTe ends, before relaxing and in one cell of its face, in BeTe, BeTe at 2.0 Å", "ZrRh₃ ends, before relaxing and in one cell of its face, in Rh₂, ZrRh at 1.4 Å, Rh₂ at 2.8 Å"], "other_endings": ["in the same DFT with ZrRh₃ ending in ZrRh, Rh₂ at 1.4 Å, ZrRh at 2.8 Å, which ranks 0.92 J/m² behind: electron barrier 0.66 eV, hole barrier 1.72 eV, dipole +0.24 eV and work of separation 1.64 J/m²"], "bonding": "shortest distance across 2.13 Å (Rh–Be, the film's atom first); contacts within 1.17 times their covalent radii and 0.7 Å of both atoms' shortest: Rh–Be 22.2 per nm² at 2.13–2.54 Å, Rh–Te 17.8 per nm² at 2.65–2.90 Å, Zr–Te 4.4 per nm² at 2.90 Å", "structure": {"cell_A": [[3.992, 0.0, 0.0], [0.0, 5.645, 0.0], [0.0, 0.0, 44.8]], "symbols": "Be Te Be Te Be Te Be Te Be Te Be Te Be Te Be Te Be Te Be Te Zr Rh Rh Rh Zr Rh Rh Rh Zr Rh Rh Rh Zr Rh Rh Rh Zr Rh Rh Rh", "substrate_atoms": 20, "positions_from_the_learned_potential_A": [[2.0, 2.41, 7.25], [0.01, 1.3, 6.61], [0.0, 0.01, 8.69], [2.0, 4.24, 8.77], [2.0, 2.81, 10.76], [0.0, 1.4, 10.74], [0.0, 0.0, 12.73], [2.0, 4.23, 12.73], [2.0, 2.82, 14.73], [0.0, 1.41, 14.73], [0.0, 0.0, 16.73], [2.0, 4.23, 16.73], [2.0, 2.82, 18.72], [0.0, 1.41, 18.72], [3.97, 5.63, 20.7], [1.98, 4.25, 20.69], [2.08, 2.77, 22.55], [0.05, 1.37, 22.74], [3.01, 1.16, 25.17], [2.75, 4.08, 24.6], [2.92, 4.02, 38.12], [2.92, 1.19, 38.19], [0.93, 2.61, 36.99], [0.93, 5.43, 36.99], [2.92, 1.2, 35.56], [2.92, 4.02, 35.57], [0.93, 5.43, 34.2], [0.93, 2.61, 34.21], [2.92, 4.02, 32.84], [2.92, 1.2, 32.84], [0.93, 2.61, 31.46], [0.93, 5.43, 31.47], [2.92, 1.2, 30.12], [2.92, 4.02, 30.13], [0.92, 5.45, 28.73], [0.92, 2.6, 28.73], [2.92, 4.02, 27.49], [2.93, 1.21, 27.34], [0.95, 2.58, 25.94], [0.97, 5.52, 25.92]], "relaxed_positions_A": [[2.0, 2.41, 7.25], [0.01, 1.3, 6.61], [0.0, 0.01, 8.69], [2.0, 4.24, 8.77], [2.0, 2.81, 10.76], [0.0, 1.4, 10.74], [0.0, 0.0, 12.73], [2.0, 4.23, 12.73], [2.0, 2.82, 14.73], [0.0, 1.41, 14.73], [0.0, 0.0, 16.73], [2.0, 4.23, 16.73], [2.0, 2.82, 18.72], [0.0, 1.41, 18.72], [4.01, 5.63, 20.71], [2.02, 4.24, 20.69], [2.11, 2.76, 22.59], [0.1, 1.38, 22.74], [2.93, 1.22, 25.25], [2.75, 4.08, 24.64], [2.88, 4.02, 38.13], [2.88, 1.2, 38.21], [0.89, 2.61, 37.01], [0.88, 5.43, 37.01], [2.88, 1.21, 35.58], [2.88, 4.03, 35.59], [0.89, 5.43, 34.22], [0.88, 2.61, 34.22], [2.88, 4.03, 32.86], [2.88, 1.2, 32.86], [0.88, 2.62, 31.48], [0.88, 5.44, 31.48], [2.88, 1.2, 30.17], [2.88, 4.03, 30.15], [0.88, 5.45, 28.74], [0.88, 2.6, 28.74], [2.88, 4.02, 27.54], [2.87, 1.2, 27.39], [0.89, 2.57, 25.9], [0.9, 5.51, 25.9]], "largest_force_eV_per_A": 0.017}, "notes_on_the_results": {"warnings": ["The interface has rearranged, moving an atom of Be in BeTe by 1.7 Å. The work includes that, and another search could end elsewhere."]}, "run_times": ["structure search with the learned potential PET-MAD and D3 (40 atoms): 111 s on 16 vCPUs (AMD EPYC).", "r²SCAN+rVV10 potentials and edges of a bulk crystal in our DFT code (2 atoms): 4 s on 16 vCPUs (AMD EPYC).", "HSE06 band edges of a bulk crystal in our DFT code (2 atoms): 6 s on 16 vCPUs (Intel Xeon).", "r²SCAN+rVV10 relaxation of a slab in our DFT code, 5 runs (20 to 40 atoms): 11 to 71 s each on 16 vCPUs (AMD EPYC).", "r²SCAN+rVV10 single point of a slab in our DFT code, 5 runs (20 to 40 atoms): 18 to 107 s each on 16 vCPUs (AMD EPYC, Intel Xeon)."]}